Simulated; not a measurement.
{"film": "amorphous InGaZnO₄ of low density (4.75 g/cm³)", "defect": "one Cl in place of an O", "series": "Cl atoms in place of O in amorphous InGaZnO₄ of low density (4.75 g/cm³), from site to site", "method": "Plane-wave PAW DFT in our DFT code, at the one k-point (¼, ¼, ¼) and at the film's own fixed lattice. r²SCAN found the structures, with the middle of a smooth cutoff at 330 eV in the searches and then at 540 eV. HSE06, DD-PBE0 and HISS are single points at those structures, at 510 eV. DD-PBE0 has 1/ε∞ = 0.337 of exact exchange, by the film's calculated ε∞, and HISS is a double range-separated hybrid. An even number of electrons was relaxed without spin, and then tested for a lower magnetic state in r²SCAN, but not in the hybrids. \"HSE06, relaxed\" is no single point, but has each structure converged again in HSE06. At each charge DFT relaxed starting structures about the site. Where a first round of those gave a form of the wanted sort, with an even number of electrons, a learned potential proposed more. The lowest form of that sort was taken, which needn't be the lowest in the cell. Where hops were searched, it then settled, step by step, into any lower minimum that it reaches with its charge kept, either over less than 0.2 eV or, if that minimum is no hop away, by a way no higher than its lowest hop. The film wasn't annealed about it. At +1 it's the ion Cl⁻ at the chosen O's site, or within 2.5 Å of it. At −1, r²SCAN searched for a form that traps two further electrons on metals, of which one lies within 4.2 Å of that site or of the ion. Where there is none, or the level (+1/−1) lies over the conduction edge, it's a shallow donor as far as this search shows, and any such trap is at most metastable. Its starts had the ion at or beside its site, so that form and level are for an ion that has had no time to diffuse away. Parting into a neutral vacancy and a distant ion is often lower, and is estimated apart, where both were calculated. That adds the vacancy's formation energy to that of the added ion that is its cell's lowest in r²SCAN, with no interaction or barrier. Charge 0 wasn't searched, since all three traps of one electron that we tested gave it to the band in a larger cell. A hop moves the defect by over 1.5 Å, or changes which anions are bonded to each other. It keeps its charge all the way, and in r²SCAN has a barrier back of at least 0.15 eV. Ways on which the charge leaves for a band weren't aimed at, and don't count. A move of under 2.5 Å counts only if the ion both loses a metal and gains one. Changing places with an O was hardly searched. A hop may only cross the void that it's in, and leaving that can take several times as much, so the lowest doesn't show how mobile it is. Its hops were aimed at places between the film's atoms. Most leave its own site vacant, though an O may move in. Those by way of a second vacancy, which may be far lower, weren't searched. A hop's barrier is r²SCAN's highest saddle over the start, with no zero-point energy or correction for images. Where it has several, those within 0.1 eV of that one were tested too, and some lower ones, as where its prefactor is large. Its rate adds the waiting time over any of them that lengthens the wait by a quarter or more in some method. An untested one may still be the slowest. A rate is along that one way, and counts no time in any minimum but the start. A hop's end may fall further. A single hop may be undone, so these aren't the activation energies of diffusion. Climbing-image nudged elastic bands (NEBs) ran towards the likeliest neighbouring minima. A saddle was sought at each hump, and any that converged was relaxed down both sides, until saddles, or NEBs with no hump, joined the two ends, or a few rounds had run. The lowest hops found are given, with each sort of end in turn. Rates are from harmonic transition-state theory with quantum modes and no thermal expansion, times Skodje and Truhlar's tunnelling factor for a parabolic barrier. A prefactor is one saddle's rate divided by exp(−barrier/kT), so it includes the zero-point energy, which the barrier leaves out. Every method's rate has r²SCAN's prefactor, in which any other mode within 15 cm⁻¹ of zero counts as 15. The modes are the whole cell's, at the lower cutoff. Structures and charges are r²SCAN's. A way that was still unjoined after a few rounds of NEBs was dropped, unless those put it under every joined hop, in which case more were run. In, Ga and Zn count as bonded to O, F or N within 2.65, 2.35 and 2.5 Å, and to Cl within 0.35 more. Two anions are bonded within 2.1 Å, or 2.3 with Cl. A metal's count of O leaves out an added O₂. Its bond to O is broken or made if it passes that length by 0.15 Å on both sides.", "film's_making": "The film is modelled by 8 cubic, periodic and stoichiometric cells of 168 atoms, with no surface and no hydrogen of their own. A learned potential cooled each from a melt, at 10 K/ps from 1,900 to 700 K, in a swollen box that it then released, which left it less dense, with wider voids. r²SCAN relaxed the cells to zero pressure, though a cube keeps a shear stress of about 1 GPa, and aged them: it put a vacancy (neutral, and +2) or a proton at each O, or a hydride beside each metal atom, relaxed, undid that and relaxed again, and kept any form that was over 0.04 eV lower with no O–O or metal–metal bond. A wider search can still find lower ones. A sputtered or ALD film isn't made so, and its structure may differ.", "known_errors": "At 14 sites of seven such defects in two compositions, r²SCAN's search was repeated with about twice the starts and paths. Two, of F and Cl in an O's place, found lower starts and hadn't ended. Of the others' 14 lowest barriers, eight stayed within 0.05 eV, and six fell, by 3 to 23%, so a lower hop is often missed. Converged again in cells four times as large, in r²SCAN at the lower cutoff, 13 barriers moved by 0.06 eV (root mean square; 4% of their mean), and one of them by about 20%. Another, which moves 26 atoms, didn't converge there. At the same structures, 94 r²SCAN barriers, none of them O₂'s, differed in VASP by 0.05 eV (root mean square; 4% of their mean), and the oxide ion's by 9%. Against the RPA at the same structures, 131 barriers of F, Cl, N₂ and the oxide ion differed by 8% in r²SCAN, 4% in HSE06, 5% in DD-PBE0 and 14% in HISS (root mean squares, over their mean of 1.3 eV). These defects' prefactors weren't tested, and nor was the harmonic approximation.", "lab_check": "We know of no measured barrier or rate that is surely this defect's, so these values are unchecked.", "cell": {"atoms": "In24 Ga24 Zn24 O96", "side_Å": 13.77, "film's_density_g/cm³": 4.75}, "site": "cell 5, site 150 (In2Ga), an O that was chosen at random, apart from its cell's others", "charges": [{"charge": "+1", "start": {"it_is": "a chloride ion", "its_anions": [{"atom": "Cl", "its_metals_(and_how_many_O_each_has)": "In at 2.43 Å (4 O), Ga at 2.55 Å (4 O), In at 2.60 Å (4 O)", "Bader_charge_e": -0.62}]}, "search": "18 relaxations at neighbouring places, 9 NEBs and 5 saddles, some of which may be the same", "hops": [{"hop": "Cl moves to another place", "its_move_Å": 2.13, "its_metals": {"kept": "none", "lost": "In2Ga", "gained": "GaZn"}, "from_its_site_at_the_start_and_the_end_Å": [0.6, 2.6], "an_O_ends_within_1_Å_of_where_it_was": false, "saddles_on_the_way": 1, "film's_change": {"furthest_move": "Cl by 2.13 Å", "move_over_0.5_Å": "1 Cl, 4 O and 2 Zn", "bonds_broken": "1 In–O, 2 Ga–O and 3 Zn–O", "bonds_made": "1 In–O, 1 Ga–O and 4 Zn–O"}, "saddle": {"its_unstable_mode_moves_most": "Cl", "its_anions": [{"atom": "Cl", "its_metals_(and_how_many_O_each_has)": "Ga at 2.68 Å (4 O), In at 2.78 Å (4 O)", "Bader_charge_e": -0.69}], "atoms_within_3.5_Å_of_the_moving_Cl_xyz": "Cl 0.00 0.00 0.00; Ga -1.18 2.03 -1.29; In 1.41 -1.96 1.38; O 0.21 0.99 -2.75; Ga 1.90 0.97 -2.04; Zn -1.31 -0.26 -2.90; O 1.16 2.24 2.00; O 0.48 -3.20 0.02; O 1.11 -0.80 3.07; O -1.90 2.76 0.24; Zn -0.84 2.71 1.81; O 2.90 -0.53 -1.76; O 2.42 2.29 -0.93; Ga 0.66 0.95 3.27; O -2.46 1.11 -2.22", "imaginary_wavenumber_cm⁻¹": 101}, "end": {"it_is": "a chloride ion", "its_anions": [{"atom": "Cl", "its_metals_(and_how_many_O_each_has)": "Ga at 2.33 Å (3 O), Zn at 2.65 Å (3 O)", "Bader_charge_e": -0.66}]}, "end_over_the_start_eV": {"r²SCAN": 0.13, "HSE06": 0.24, "DD-PBE0": 0.31, "HISS": 0.38, "HSE06, relaxed": 0.23}, "barrier_eV": {"r²SCAN": 0.42, "HSE06": 0.55, "DD-PBE0": 0.67, "HISS": 0.77, "HSE06, relaxed": 0.54}, "barrier's_range_across_methods": {"eV": 0.34, "percent_of_their_mean": 58}, "zero-point_change_eV": -0.08, "rates": {"100 °C": {"prefactor_THz": 510.0, "log10_of_the_rate_per_second": {"r²SCAN": 9.0, "HSE06": 7.3, "DD-PBE0": 5.7, "HISS": 4.4, "HSE06, relaxed": 7.4}, "range_in_decades": 4.6}, "250 °C": {"prefactor_THz": 380.0, "log10_of_the_rate_per_second": {"r²SCAN": 10.5, "HSE06": 9.3, "DD-PBE0": 8.1, "HISS": 7.2, "HSE06, relaxed": 9.3}, "range_in_decades": 3.3}, "400 °C": {"prefactor_THz": 340.0, "log10_of_the_rate_per_second": {"r²SCAN": 11.4, "HSE06": 10.4, "DD-PBE0": 9.5, "HISS": 8.8, "HSE06, relaxed": 10.5}, "range_in_decades": 2.6}}}], "barriers_of_the_other_hops_that_were_found,_in_r²SCAN_at_the_lower_cutoff_eV": [0.5, 0.81, 2.62], "notes": ["r²SCAN's search also met a minimum 0.40 eV under the start, with the defect 5.0 Å away and 8 of the atoms moved by over 0.5 Å."]}], "note_on_the_runs": "A run of rough relaxations has up to four, with the time of all and the steps of the longest.", "run_times": ["rough r²SCAN relaxations of a search, in our DFT code, 5 runs (168 atoms): 349 to 2,043 s each on 4 vCPUs (AMD EPYC, Intel Xeon).", "rough r²SCAN bands, with their saddles and descents, in our DFT code, 9 runs (168 atoms): 279 to 3,781 s each on 4 vCPUs (AMD EPYC, Intel Xeon).", "r²SCAN saddle search and single point, in our DFT code (168 atoms): 1,438 s on 8 vCPUs (Intel Xeon).", "single points in HSE06, DD-PBE0, HISS, with the search for lower states, in our DFT code, 2 runs (168 atoms): 45 to 55 s each on one H100.", "HSE06 saddle search and single point, in our DFT code (168 atoms): 37 s on one H100.", "r²SCAN relaxation and single point, in our DFT code (168 atoms): 711 s on 8 vCPUs (Intel Xeon).", "HSE06 relaxation and single point, in our DFT code (168 atoms): 24 s on one H100.", "the whole cell's rough r²SCAN force constants, by finite differences, in our DFT code, 2 runs (168 atoms): 216 s each on one H100."]}